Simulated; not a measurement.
{"series": "Adsorption of HF on H-ended Si, beyond DFT", "what_changes": "the face", "about": "These values are gathered from the members' own records, and the series may have further members that aren't given here. A pair of members is compared in the methods that have both. The methods disagree on it if two put it in opposite orders, each by more than any stated margin, and it's otherwise too close to tell if one is within that margin. Signs are counted likewise. A percentage is null where the mean size is within the margin. Agreement between methods doesn't show that they're right.", "quantities": [{"quantity": "adsorption energy, in eV", "methods_and_checks": ["Plane-wave PAW DFT, with one adsorbate in a periodic slab's cell. A learned potential proposed the poses, r²SCAN+rVV10 relaxed the best, and the other functionals took its lowest structure, which they relaxed again on metals and left as it was elsewhere, so another form may be lower in them. Each value is for the lowest structure found in which the adsorbate stays whole, counted from the clean slab and the free adsorbate, and is negative for binding. A member that reacted in every start, or in effect in its lowest structure, is missing. Reactions weren't searched for and no barrier was calculated, so a member with no remark on a lower product may be only metastable too. Members can also differ in their cell, as each one's coverage shows, and unlike surfaces in their slab's thickness and in how fully they're ended. The methods beyond DFT are single points on r²SCAN+rVV10's structures. The RPA takes the whole slab and PBEsol's orbitals, and rSE adds renormalised single excitations. A CCSD(T)-corrected value is RPA+rSE's on the slab, or failing that r²SCAN+rVV10's, plus CCSD(T)'s difference from it on a capped cluster."], "members": [{"member": "Si(100)-(2×1), with one H on each dimer atom", "note": "0.8 per nm²; no bond to the surface; in r²SCAN+rVV10 its class is unchecked against measurements; in CCSD(T) its class is unchecked against measurements", "CCSD(T)-corrected": -0.16, "RPA+rSE": -0.21, "RPA": -0.1, "r²SCAN+rVV10": -0.23, "rev-vdW-DF2": -0.19, "RPBE-D3": -0.15, "HSE06-D3": -0.18, "ωB97M-V": -0.21}, {"member": "Si(110), with one H on each top Si atom", "note": "0.8 per nm²; no bond to the surface; in r²SCAN+rVV10 its class is unchecked against measurements; in CCSD(T) its class is unchecked against measurements", "CCSD(T)-corrected": -0.09, "RPA+rSE": -0.13, "RPA": -0.05, "r²SCAN+rVV10": -0.15, "rev-vdW-DF2": -0.13, "RPBE-D3": -0.12, "HSE06-D3": -0.13, "ωB97M-V": -0.12}, {"member": "Si(111), with one H on each top Si atom", "note": "0.9 per nm²; no bond to the surface; in r²SCAN+rVV10 its class is unchecked against measurements; in CCSD(T) its class is unchecked against measurements", "CCSD(T)-corrected": -0.08, "RPA+rSE": -0.12, "RPA": -0.04, "r²SCAN+rVV10": -0.14, "rev-vdW-DF2": -0.13, "RPBE-D3": -0.11, "HSE06-D3": -0.13, "ωB97M-V": -0.11}], "agreement": {"margin": 0.05, "all methods": {"on_each_member's_sign": {"agree": 1, "disagree": 0, "too_close_to_tell": 2}, "on_each_pair's_order": {"agree": 0, "disagree": 0, "too_close_to_tell": 3}}, "RPA+rSE against CCSD(T)-corrected": {"on_each_member's_sign": {"agree": 3, "disagree": 0}, "on_each_pair's_order": {"agree": 2, "disagree": 0, "too_close_to_tell": 1}, "mean_difference": -0.0433, "mean_absolute_difference_as_percent_of_the_mean_size": 39.4, "mean_absolute_difference_in_changes_between_members_as_percent_of_their_mean_size": 12.5}, "RPA against CCSD(T)-corrected": {"on_each_member's_sign": {"agree": 1, "disagree": 0, "too_close_to_tell": 2}, "on_each_pair's_order": {"agree": 1, "disagree": 0, "too_close_to_tell": 2}, "mean_difference": 0.0467, "mean_absolute_difference_as_percent_of_the_mean_size": 42.4, "mean_absolute_difference_in_changes_between_members_as_percent_of_their_mean_size": 25.0}, "r²SCAN+rVV10 against CCSD(T)-corrected": {"on_each_member's_sign": {"agree": 3, "disagree": 0}, "on_each_pair's_order": {"agree": 2, "disagree": 0, "too_close_to_tell": 1}, "mean_difference": -0.0633, "mean_absolute_difference_as_percent_of_the_mean_size": 57.6, "mean_absolute_difference_in_changes_between_members_as_percent_of_their_mean_size": 12.5}, "rev-vdW-DF2 against CCSD(T)-corrected": {"on_each_member's_sign": {"agree": 3, "disagree": 0}, "on_each_pair's_order": {"agree": 2, "disagree": 0, "too_close_to_tell": 1}, "mean_difference": -0.04, "mean_absolute_difference_as_percent_of_the_mean_size": 36.4, "mean_absolute_difference_in_changes_between_members_as_percent_of_their_mean_size": 25.0}, "RPBE-D3 against CCSD(T)-corrected": {"on_each_member's_sign": {"agree": 3, "disagree": 0}, "on_each_pair's_order": {"agree": 0, "disagree": 0, "too_close_to_tell": 3}, "mean_difference": -0.0167, "mean_absolute_difference_as_percent_of_the_mean_size": 21.2, "mean_absolute_difference_in_changes_between_members_as_percent_of_their_mean_size": 50.0}, "HSE06-D3 against CCSD(T)-corrected": {"on_each_member's_sign": {"agree": 3, "disagree": 0}, "on_each_pair's_order": {"agree": 0, "disagree": 0, "too_close_to_tell": 3}, "mean_difference": -0.0367, "mean_absolute_difference_as_percent_of_the_mean_size": 33.3, "mean_absolute_difference_in_changes_between_members_as_percent_of_their_mean_size": 37.5}, "ωB97M-V against CCSD(T)-corrected": {"on_each_member's_sign": {"agree": 3, "disagree": 0}, "on_each_pair's_order": {"agree": 2, "disagree": 0, "too_close_to_tell": 1}, "mean_difference": -0.0367, "mean_absolute_difference_as_percent_of_the_mean_size": 33.3, "mean_absolute_difference_in_changes_between_members_as_percent_of_their_mean_size": 25.0}}}]}